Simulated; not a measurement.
{"formula": "Fr3RbTe2", "space_group": "P-4m2", "property": "Bader charges", "method": {"name": "r²SCAN+rVV10, with Bader's analysis of the density", "program": "our DFT code", "known_error": "In our tests on over 100 crystals, our DFT code's and VASP's mean charges of an element differed by 0.01 e in the median, and by about 0.3 e at most, in perchlorates, where our DFT code's match a calculation with all the electrons."}, "notes": ["A Bader charge is not an oxidation state: in a salt it's usually smaller, and in an alloy it also counts how the atoms share the space.", "Our own script averages the atoms' charges, and gives any maximum of the density on a bond between two like atoms of a non-metal or metalloid to those atoms.", "The values leave out spin–orbit coupling.", "The remaining notes are on the crystal's structure and ground state.", "Nearly all the compounds of Fr from which the hull is built are copies of like elements' compounds, so a missing competing phase is likelier than usual.", "The gap in r²SCAN+rVV10 is typically 20 to 30% too narrow, by our tests."], "values": {"mean_charges_e": {"Fr": 0.72, "Rb": 0.78, "Te": -1.47}, "mean_basin_volumes_Å3": {"Fr": 48.5, "Rb": 34.1, "Te": 66.7}}, "structure": {"cell": {"a": 6.288, "c": 8.882}, "sites": [["Fr", "1a", 0, 0, 0], ["Fr", "1b", 0.5, 0.5, 0], ["Fr", "1c", 0.5, 0.5, 0.5], ["Rb", "1d", 0, 0, 0.5], ["Te", "2g", 0, 0.5, 0.2584]], "relaxed_in": "r²SCAN+rVV10", "starting_structure": "a guess, made by putting other elements into another crystal's structure, with its cell estimated from like compounds, by learned potentials and a fit to DFT's volumes"}, "ground_state": {"method": "r²SCAN+rVV10", "program": "our DFT code", "energy_above_hull_meV_per_atom": 46, "magnetic_order": "none"}, "notes_on_the_results": {"notes": ["The basins leave out 11% of the cell, where the density is under 0.001 electrons per bohr³."]}, "run_times": {"this_property": ["Our DFT code, r²SCAN+rVV10 single point with Bader charges (6 atoms, 108 k-points): 34 s on 4 vCPUs (Intel Xeon)."]}}